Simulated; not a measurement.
{"property": "nucleation of a metal on a surface: a small cluster, flat against heaped", "metal": "Mo", "atoms": 2, "substrate": "bare ZrN(100)", "series": ["Mo clusters on bare ZrN(100), by the number of atoms", "Clusters of 2 atoms on bare ZrN(100), by the metal", "Clusters of 2 Mo atoms, by the substrate"], "slab": "The slab was cut from the bulk crystal, with 4 atomic layers. The lowest 2 are held at the bulk's places. Its cell has 104 atoms. ", "method": "Plane-wave PAW DFT, with a dipole correction, a 3×3 k-mesh and 0.15 eV of Gaussian smearing, from which the energies are extrapolated to none. r²SCAN+rVV10 (cutoff 510 eV) chose the structures. RPBE (510 eV) and PBEsol (510 eV) relaxed those again wherever they give a value, with no wider search. All are on r²SCAN+rVV10's lattice. In the DFT code each final energy had a search for lower electronic states with collinear spins, which doesn't try every magnetic order. There is no spin–orbit, zero-point or thermal term, and no vibrations were calculated. The free atom is in each method's lowest state, which needn't be the real atom's.", "search": "The learned potentials PET-MAD-S v1.6.0 and PET-OMat-S v1.0.0 (with D3) and a third one relaxed 350 random, grown and altered starts, and any that split or came within 4.3 Å of its periodic image was dropped. r²SCAN+rVV10 at 450 eV on a 2×2 k-mesh shifted off Γ began to relax 3 of their low structures, and went on with 3, of which 2 had the full settings. A potential also chose some of the relaxations' steps, but every structure here ends on DFT's own forces (at most 0.06 eV/Å, or 0.08 in the other relaxed methods).", "definitions": "A cluster is heaped if an atom sits on top of others, or stands over 1.2 Å above one and clearly further from the slab, so an upright one counts. Any other is called flat, and can be tilted, puckered or even three-dimensional. Either may be a saddle. One under which a bond of the slab has parted counts apart, as reacted. Reactions, alloying and defects weren't searched for. But for their difference, the energies are of the lower of flat and heaped, and a positive binding is a gain.", "known_errors": "This method missed our own marks against measurements. In r²SCAN+rVV10, dimers' binding on metals had a median error of 47% (0.09 eV; always guessing the measured median gives 34%), too strong in 6 of 14, with the right sign in 10 of 11 changes over 0.1 eV. Lone atoms' binding, nearly all on metals, had a median error of 26% (0.53 eV; always guessing the measured median gives 15%), too strong in 21 of 26, with the right sign in 48 of 62 changes over 0.1 eV. Whether the flat cluster of six is the lower gave the observed wetting in 50 of 59 pairs, and wrongly said 'wets' in 9 and 'does not wet' in 0, while guessing that metals alone are wetted gets 50. No nitride, silica or passivated face was among these. A search of twice the effort from another seed, on 25 random pairs of this sort, ended over 0.1 eV lower for 8 of 129 structures and as much higher for 1 (by at most 1.2 eV, or 11% of that one's binding against free atoms). It found 6 forms that the first hadn't, and missed 3. With a denser mesh (and a metal one layer thicker) or a wider sheet, the binding per atom of 12 clusters of four against free atoms moved by at most 0.09 eV (2%). Heaped less flat moved by at most 0.11 eV (10% of its mean size), but for one case whose new search missed the lowest heap, by 2.0 eV.", "energies_eV": {"binding per atom, against lone adatoms": {"r²SCAN+rVV10": 0.8, "RPBE": 0.86, "PBEsol": 0.97}, "binding of the last atom, against a lone adatom": {"r²SCAN+rVV10": 1.59, "RPBE": 1.71, "PBEsol": 1.95}, "energy per atom over the bulk metal": {"r²SCAN+rVV10": 2.5, "RPBE": 2.38, "PBEsol": 2.52}, "binding per atom, against free atoms": {"r²SCAN+rVV10": 3.49, "RPBE": 3.27, "PBEsol": 4.6}}, "agreement_on_the_sign": {"binding per atom, against lone adatoms": "all 3 methods agree"}, "forms_not_found": {"heaped": "The potentials' search gave no heaped structure, so DFT tried none."}, "structures_in_r²SCAN+rVV10": {"surface_cell_ang": [[11.67, 0.0], [0.0, 11.67]], "flat": {"shape": "a line", "raised_atoms": 0, "distances_between_neighbours_ang": [2.15], "each_atom's_nearest_in_the_slab_ang": ["N 2.10", "N 2.10"], "heights_over_the_clean_slab's_highest_atom_but_H_ang": [1.92, 1.92], "largest_move_of_a_slab_atom_but_H_ang": 0.16, "bader_charge_e": -0.46, "atoms'_Hirshfeld_moments_muB": [0.5, 0.5], "moment_of_the_cell_muB": 0.8, "work_function_eV": 3.13, "binding_within_the_cluster_lifted_off_and_frozen_eV": 2.43, "binding_of_that_frozen_cluster_to_the_slab_eV": 4.54, "distance_to_its_periodic_image_ang": 9.9, "atoms_from_its_middle_ang": ["Mo -0.90 0.59 0.00", "Mo 0.90 -0.59 0.00"], "nearest_slab_atoms_ang": ["N -1.32 0.88 -2.03", "N 1.32 -0.88 -2.03", "Zr -0.98 -1.45 -1.98", "Zr 0.98 1.46 -1.98", "Zr 1.79 -3.15 -1.98", "Zr -1.79 3.16 -1.99", "Zr -3.62 0.44 -1.99", "Zr 3.62 -0.43 -1.99"]}}, "lone_adatom": {"binding_against_the_free_atom_eV": {"r²SCAN+rVV10": 2.69, "RPBE": 2.41, "PBEsol": 3.62}, "in_r²SCAN+rVV10": {"each_atom's_nearest_in_the_slab_ang": ["N 1.96"], "heights_over_the_clean_slab's_highest_atom_but_H_ang": [1.73], "largest_move_of_a_slab_atom_but_H_ang": 0.23, "bader_charge_e": -0.53, "atoms'_Hirshfeld_moments_muB": [0.7], "moment_of_the_cell_muB": 0.4, "work_function_eV": 2.47}}, "free_atom's_unpaired_electrons": {"r²SCAN+rVV10": 6.0, "RPBE": 6.0, "PBEsol": 6.0}, "bulk_metal_cohesive_energy_eV": {"r²SCAN+rVV10": 5.99, "RPBE": 5.65, "PBEsol": 7.12}, "clean_slab_in_r²SCAN+rVV10": {"work_function_eV": 2.29}, "run_times": ["relaxations with a learned potential, and not DFT, 4 runs (105 to 106 atoms): 1 to 12 s each on one shared H100.", "search for a cluster's structures on the learned potential PET-MAD-S v1.6.0, 2 runs (105 to 106 atoms): 215 to 327 s each on 8 vCPUs (Intel Xeon).", "search for a cluster's structures on the learned potential PET-OMat-S v1.0.0, 2 runs (105 to 106 atoms): 127 to 456 s each on 8 vCPUs (AMD EPYC, Intel Xeon).", "r²SCAN+rVV10 points of a first look at a cluster, in the DFT code, 2 runs (105 to 106 atoms): 208 to 309 s each on 16 vCPUs (Intel Xeon).", "r²SCAN+rVV10 points of a first look at a cluster (first steps chosen on PET-MAD-S v1.6.0, corrected to them), in the DFT code, 2 runs (105 to 106 atoms): 343 to 1,146 s each on 16 vCPUs (Intel Xeon).", "r²SCAN+rVV10 points of a first look at a cluster (first steps chosen on PET-OMat-S v1.0.0, corrected to them), in the DFT code, 2 runs (105 to 106 atoms): 208 to 251 s each on 16 vCPUs (Intel Xeon).", "r²SCAN+rVV10 points that relax a cluster (first steps chosen on PET-MAD-S v1.6.0, corrected to them), in the DFT code (106 atoms): 606 s on 16 vCPUs (AMD EPYC).", "r²SCAN+rVV10 points that relax a cluster, with the search for lower states (first steps chosen on PET-MAD-S v1.6.0, corrected to them), in the DFT code (106 atoms): 1,530 s on 32 vCPUs (AMD EPYC).", "r²SCAN+rVV10 points that relax a cluster, with the search for lower states (first steps chosen on PET-OMat-S v1.0.0, corrected to them), in the DFT code, 2 runs (105 to 106 atoms): 881 to 1,456 s each on 32 vCPUs (AMD EPYC).", "RPBE points that relax a cluster, with the search for lower states (first steps chosen on PET-MAD-S v1.6.0, corrected to them), in the DFT code (106 atoms): 567 s on 32 vCPUs (AMD EPYC).", "PBEsol points that relax a cluster, with the search for lower states (first steps chosen on PET-MAD-S v1.6.0, corrected to them), in the DFT code (106 atoms): 678 s on 32 vCPUs (Intel Xeon).", "r²SCAN+rVV10 single points of a cluster lifted off its slab, with the search for lower states, in the DFT code (2 atoms): 103 s on 8 vCPUs (AMD EPYC).", "r²SCAN+rVV10 relaxation of a clean slab (104 atoms): 687 s on 16 vCPUs (AMD EPYC).", "test of whether clusters break a slab's bonds, on the learned potential PET-MAD-S v1.6.0 (108 atoms): 164 s on 4 vCPUs (Intel Xeon).", "test of whether clusters break a slab's bonds, on the learned potential PET-OMat-S v1.0.0 (108 atoms): 114 s on 4 vCPUs (Intel Xeon).", "drawing of a cluster's random starts, 14 runs (105 to 110 atoms): 2 to 3 s each on 4 vCPUs (AMD EPYC).", "r²SCAN+rVV10 points that relax a cluster, with the search for lower states, in the DFT code (105 atoms): 885 s on 32 vCPUs (Intel Xeon).", "RPBE relaxation of a clean slab, 2 runs (104 atoms): 42 to 784 s each on 16 vCPUs (AMD EPYC).", "RPBE points that relax a cluster, with the search for lower states (first steps chosen on PET-OMat-S v1.0.0, corrected to them), in the DFT code (105 atoms): 557 s on 32 vCPUs (Intel Xeon).", "PBEsol relaxation of a clean slab, 2 runs (104 atoms): 45 to 915 s each on 16 vCPUs (AMD EPYC).", "PBEsol points that relax a cluster, with the search for lower states (first steps chosen on PET-OMat-S v1.0.0, corrected to them), in the DFT code (105 atoms): 393 s on 32 vCPUs (AMD EPYC).", "r²SCAN+rVV10 single point of a clean slab, with the search for lower states, in the DFT code (104 atoms): 641 s on 16 vCPUs (AMD EPYC).", "r²SCAN+rVV10 states of a free atom in the DFT code (1 atoms): 32 s on 8 vCPUs (AMD EPYC).", "r²SCAN+rVV10 relaxation of a bulk metal in the DFT code (1 atoms): 11 s on 8 vCPUs (AMD EPYC).", "RPBE single point of a clean slab, with the search for lower states, in the DFT code (104 atoms): 380 s on 16 vCPUs (AMD EPYC).", "RPBE states of a free atom in the DFT code (1 atoms): 12 s on 8 vCPUs (AMD EPYC).", "RPBE relaxation of a bulk metal in the DFT code (1 atoms): 7 s on 8 vCPUs (AMD EPYC).", "PBEsol single point of a clean slab, with the search for lower states, in the DFT code (104 atoms): 379 s on 16 vCPUs (AMD EPYC).", "PBEsol states of a free atom in the DFT code (1 atoms): 13 s on 8 vCPUs (AMD EPYC).", "PBEsol relaxation of a bulk metal in the DFT code (1 atoms): 8 s on 8 vCPUs (AMD EPYC)."]}